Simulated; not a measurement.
{"material": "amorphous Ge₁₈Se₄₅.₉Te₃₆.₁", "family": "chalcogenide glasses", "design": {"Ge": 18, "As": 0, "Sb": 0, "Si": 0, "Ga": 0, "chalcogens": {"Se": 56, "Te": 44}}, "nominal_atomic_percent": {"Ge": 18, "Se": 45.92, "Te": 36.08}, "method": "One small cell of this glass, which a learned potential quenched from the melt. r²SCAN-D3 in the DFT code relaxed the atoms without spin, in a cell whose volume the potential had set, and HSE06 was run on the result. A gap lies between a cell's highest filled and lowest empty levels at Γ. The gap without tail states leaves about four orbitals per hundred atoms out of each band. The formation energy is from the elements' crystals, with no correction. The quench is many orders of magnitude faster than any real melt's, and the glass has no hydrogen or pores, so a deposited film may be denser or lighter. This composition may crystallise or unmix when it is really melted. In tests r²SCAN-D3 lowered the potential's resting cells by 20 to 75 meV/atom, so the potential's structures are approximate.", "check_against_measurements": "None of these values has been checked against measurements.", "atoms_in_the_cell": {"Ge": 14, "Se": 37, "Te": 29}, "shows_crystalline_order": false, "formation_energy_ev_per_atom": -0.048, "r2scan_gap_ev": 0.814, "r2scan_gap_without_tail_states_ev": 1.306, "hse06_gap_ev": 1.163, "hse06_gap_without_tail_states_ev": 1.739, "relaxation": {"converged": true, "steps": 22, "energy_change_ev": -3.146, "largest_force_left_ev_per_angstrom": 0.044}, "structure_from_the_learned_potential": {"cubic_cell_side_angstrom": 13.963, "positions_angstrom": {"Ge": [[1.996, 2.719, 2.395], [4.678, 1.677, 0.441], [11.997, 13.502, 5.519], [9.377, 2.132, 4.862], [4.027, 12.273, 2.234], [4.823, 9.598, 4.628], [0.587, 13.432, 2.944], [4.147, 10.838, 12.768], [13.951, 5.305, 11.264], [9.659, 8.103, 0.681], [11.805, 6.147, 13.768], [12.539, 2.244, 3.165], [1.147, 10.757, 11.604], [2.137, 4.771, 9.149]], "Se": [[4.39, 5.42, 8.809], [2.6, 9.065, 12.38], [4.243, 0.698, 6.793], [3.531, 7.99, 3.387], [11.975, 5.46, 5.227], [0.026, 4.035, 2.562], [12.849, 0.477, 1.614], [13.494, 11.953, 4.5], [10.397, 7.549, 12.452], [8.159, 6.304, 6.041], [9.836, 2.763, 7.186], [12.96, 1.718, 5.467], [0.857, 8.034, 6.272], [5.508, 3.889, 0.859], [5.069, 8.841, 6.862], [0.763, 10.731, 9.263], [8.007, 3.883, 11.319], [2.506, 4.165, 5.618], [1.383, 3.254, 7.479], [0.621, 6.586, 9.351], [0.108, 6.578, 13.278], [1.809, 12.132, 1.362], [5.153, 10.608, 0.955], [2.317, 1.902, 0.181], [1.763, 3.709, 11.226], [7.335, 7.673, 0.626], [5.74, 0.917, 12.41], [12.874, 10.624, 12.428], [2.124, 0.951, 3.997], [10.342, 3.118, 2.921], [3.884, 11.768, 4.571], [11.83, 4.245, 10.872], [11.042, 6.659, 1.994], [7.072, 9.726, 3.798], [10.594, 0.406, 12.008], [5.41, 0.266, 2.203], [5.928, 10.792, 11.182]], "Te": [[3.165, 11.248, 8.523], [11.48, 3.54, 13.389], [7.797, 13.796, 8.99], [9.112, 10.366, 7.013], [2.575, 12.908, 12.19], [5.559, 3.095, 11.08], [13.317, 0.89, 8.982], [1.127, 8.7, 3.817], [10.603, 7.608, 5.666], [6.717, 11.654, 7.654], [13.135, 0.303, 11.662], [4.037, 6.321, 6.424], [11.718, 4.477, 7.58], [9.753, 12.128, 10.928], [6.384, 1.974, 7.255], [3.423, 13.915, 9.186], [7.9, 11.2, 12.807], [6.895, 2.848, 4.645], [9.587, 9.088, 9.445], [9.578, 13.495, 4.583], [8.151, 5.437, 8.451], [3.999, 4.319, 2.918], [11.702, 12.849, 8.035], [12.641, 9.237, 6.902], [10.199, 10.549, 1.409], [8.623, 3.776, 13.802], [12.891, 10.113, 0.96], [7.232, 7.696, 9.76], [7.235, 7.276, 3.157]]}}, "structure_relaxed_by_dft": {"cubic_cell_side_angstrom": 13.963, "positions_angstrom": {"Ge": [[1.974, 2.599, 2.689], [4.589, 1.775, 0.613], [12.203, 13.342, 6.019], [9.535, 1.979, 5.473], [3.991, 12.203, 2.202], [4.92, 9.552, 4.628], [0.64, 13.234, 3.296], [3.958, 11.004, 12.572], [13.932, 4.854, 11.029], [9.677, 8.089, 13.816], [11.736, 5.8, 13.593], [12.5, 2.036, 3.597], [1.339, 10.49, 10.712], [2.316, 4.687, 9.069]], "Se": [[4.411, 5.732, 8.824], [2.821, 9.036, 11.876], [4.665, 0.611, 6.899], [3.405, 7.942, 3.564], [11.81, 5.613, 5.044], [13.878, 3.79, 2.821], [12.734, 0.168, 2.16], [13.826, 11.837, 5.052], [10.436, 6.851, 11.914], [8.081, 6.626, 6.273], [9.936, 3.113, 7.577], [12.944, 1.636, 5.912], [0.356, 7.916, 6.153], [5.368, 3.862, 1.316], [5.314, 9.049, 6.895], [1.548, 10.548, 8.373], [8.054, 3.685, 11.43], [1.954, 4.664, 5.663], [2.038, 3.07, 7.378], [0.601, 6.323, 9.218], [0.1, 5.903, 13.156], [1.711, 11.959, 1.59], [4.969, 10.553, 0.783], [2.218, 1.844, 0.474], [2.01, 3.523, 11.096], [7.302, 7.769, 0.082], [5.322, 1.165, 12.398], [13.089, 9.754, 11.042], [2.125, 0.825, 4.254], [10.311, 2.878, 3.397], [4.184, 11.79, 4.55], [12.003, 3.776, 10.376], [10.93, 6.96, 1.545], [7.071, 9.552, 3.571], [10.338, 0.904, 12.033], [5.335, 0.194, 2.215], [5.965, 11.072, 11.235]], "Te": [[3.968, 11.398, 8.298], [11.19, 3.29, 13.935], [7.777, 0.555, 9.216], [9.187, 10.909, 7.319], [2.094, 12.804, 11.782], [5.522, 3.523, 11.483], [13.806, 0.266, 9.743], [1.139, 9.022, 3.885], [10.326, 7.559, 5.285], [6.887, 12.667, 7.34], [12.663, 13.883, 12.213], [3.815, 6.735, 6.509], [12.028, 4.685, 7.659], [9.21, 12.735, 11.007], [6.086, 2.699, 7.384], [3.508, 0.104, 9.223], [7.439, 11.981, 13.113], [7.091, 2.593, 4.838], [9.228, 9.521, 9.77], [9.838, 13.321, 4.992], [8.216, 5.779, 8.649], [3.859, 4.157, 3.587], [11.874, 12.556, 8.515], [12.294, 9.184, 6.862], [10.504, 10.592, 13.821], [8.51, 3.687, 0.053], [13.093, 9.709, 13.595], [7.021, 7.942, 9.945], [7.22, 7.234, 2.548]]}}, "run_times": ["a learned potential's quench at 0.5 K/ps in LAMMPS, 4 melts to a run, 4 runs (399 to 401 atoms): 6,477 to 6,506 s each on 4 vCPUs (AMD EPYC).", "a learned potential's quench of 6 small cells in LAMMPS (80 atoms): 208 s on 4 vCPUs (AMD EPYC).", "r²SCAN-D3 relaxation, 6 runs (80 to 81 atoms): 347 to 676 s each on 16 vCPUs (Intel Xeon).", "r²SCAN-D3 single point, 6 runs (80 to 81 atoms): 27 to 62 s each on 16 vCPUs (Intel Xeon).", "HSE06 single point, 6 runs (80 to 81 atoms): 268 to 485 s each on 16 vCPUs (AMD EPYC, Intel Xeon)."]}